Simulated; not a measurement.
{"material": "Fd-3m Ge(110) on Pmc2₁ ScAlN₂(110) [wurtzite (10-10)]", "family": "junctions of semiconductors and insulators", "design": {"substrate": "ScAlN2", "film": "Ge", "fit": 1}, "method": "One abrupt interface between two stoichiometric slabs in vacuum, at 0 K, with the film strained to the substrate. Indices are on the axes of each space group's standard setting. Each crystal was relaxed beforehand in r²SCAN+rVV10 in VASP. The learned potential PET-MAD ranked its faces and endings, and with D3 chose the arrangement, and but for magnetic metals and some other magnets set the film's thinning and inner displacements and each slab's far face, which DFT holds as they are. r²SCAN+rVV10 in our DFT code (PAW, 480 eV, dipole correction) relaxed up to 6 Å on each side of the interface, and the same atoms of each slab alone, for up to three pairs of endings. The values are those of the pair with the highest work of separation less the cost of its two cuts, which is the potential's less what the bare slabs gain in DFT. Band edges are those of the unstrained bulk crystals in HSE06, plus any spin–orbit shift from r²SCAN in VASP, lined up by the atoms' potentials in each slab's middle, and followed to the interface along any field there.", "check_against_measurements": {"summary": "The valence offsets were compared with published measurements on 103 pairs, whatever face was measured, and the conduction offsets on 40, many of them derived from measured gaps. They were 0.91 and 0.93 eV off (root mean square). Half of the valence offsets were within 0.38 eV, but 19 missed by over 1 eV, and the worst by 3.9 eV. Sorted afterwards, those with a face that is said to be made neutral by a partly filled plane, or with a warning of a field, did no better than predicting no change, and those with a gap of over 6 eV were about 1.2 eV off. The work and the dipole are unchecked. About a fifth of the library was added after this comparison: most of its magnets, ordered alloys and semimetals, every crystal of over 24 atoms, and those with Pr, Nd or a noble gas.", "properties": {"valence offset": {"bar": "missed, with a mean error in a change of 0.92 eV, against a bar of 0.35 and 1.76 for predicting no change", "least_change_taken_as_resolved": "0.95 eV"}, "conduction offset": {"bar": "missed, with a mean error in a change of 0.70 eV, against a bar of 0.35 and 1.42 for predicting no change", "least_change_taken_as_resolved": "0.95 eV"}}}, "known_limit": "Our DFT code often warns that a k-mesh, which is shifted off Γ, lacks the crystal's symmetry. For 107 bulk crystals with that warning, the HSE06 gaps were within 0.1 eV of VASP's. Its effect on the slabs is untested.", "warnings": ["ScAlN₂ is a small ordered cell, which stands for a crystal whose mixed atoms are usually disordered. Its gap and band edges may differ from a random one's by a few tenths of an eV.", "Nothing tests how far the two crystals would react in time, or whether this interface could be grown. Other faces, endings or oxygen contents can give very different values."], "caution": "Some of these results are doubtful; see the notes after them.", "substrate": {"formula": "ScAlN2", "space_group": "Pmc2_1", "lattice_lengths_A": [3.322, 5.916, 4.934], "face": "(110)", "cells_in_the_ending": 1, "outer_planes_before_relaxing": "ScAlN₂, ScAlN₂ at 1.0 Å, ScAlN₂ at 3.0 Å", "on_the_relaxed_bare_face": "each element's outermost atom lies at a depth of 0.0 Å for Sc, 0.1 Å for N and 0.5 Å for Al", "hse06_gap_eV": 4.21, "r2scan_rvv10_gap_without_spin_orbit_coupling_eV": 3.37, "spin_orbit_coupling_included": false, "bare_ionisation_energy_eV": 5.17, "bare_electron_affinity_eV": 0.96}, "film": {"formula": "Ge", "space_group": "Fd-3m", "lattice_lengths_A": [5.658, 5.658, 5.658], "face": "(110)", "cells_in_the_ending": 1, "outer_planes_before_relaxing": "Ge₂, Ge₂ at 2.0 Å", "note": "The lattice lengths are the unstrained crystal's, and the bare levels the strained film's.", "hse06_gap_eV": 0.67, "r2scan_rvv10_gap_without_spin_orbit_coupling_eV": 0.44, "spin_orbit_coupling_included": true, "bare_ionisation_energy_eV": 4.7, "bare_electron_affinity_eV": 4.02}, "fit": "3 cells of Ge(110) on 2 of ScAlN₂(110), with [1-1-2] along [1-10], in 66.9 Å² and 184 atoms; the film is strained by +0.7% and −2.1% in the plane and +0.7% along its normal", "values": {"valence_offset_eV": 2.43, "conduction_offset_eV": -1.11, "work_of_separation_J_per_m2": 1.44, "shortest_distance_across_A": 1.97, "interface_dipole_eV": 1.95, "alignment": "straddling (type I), with the lower conduction edge in Ge and the higher valence edge in Ge"}, "standard_errors": {}, "definitions": {"valence_offset_eV": "The film's valence edge less the substrate's.", "conduction_offset_eV": "The film's conduction edge less the substrate's.", "work_of_separation_J_per_m2": "The energy to part the interface into two relaxed slabs, with the film still strained.", "shortest_distance_across_A": "The shortest distance between an atom of the substrate and one of the film.", "interface_dipole_eV": "How far joining raises the film's levels against the substrate's, from where a common vacuum level puts them."}, "search": ["the learned potential PET-MAD, with D3's dispersion, relaxed 32 placings, and has a work of separation of 1.53 J/m² for this one", "ScAlN₂ ends, before relaxing and in one cell of its face, in ScAlN₂, ScAlN₂ at 1.0 Å, ScAlN₂ at 3.0 Å", "Ge ends, before relaxing and in one cell of its face, in Ge₂, Ge₂ at 2.0 Å", "ScAlN₂'s indices are on its ordered cell's axes, and its (110) is the (10-10) face of its parent wurtzite", "the far face of Ge, away from the interface, is capped with hydrogen, which the count of atoms includes"], "other_endings": [], "bonding": "shortest distance across 1.97 Å (Ge–N, the film's atom first); contacts within 1.17 times their covalent radii and 0.7 Å of both atoms' shortest: Ge–N 4.5 per nm² at 1.97–1.99 Å, Ge–Sc 6.0 per nm² at 2.53–3.30 Å, Ge–Al 3.0 per nm² at 2.59–2.72 Å", "structure": {"cell_A": [[0.0, 6.784, 0.0], [-9.868, 0.0, 0.0], [0.0, 0.0, 56.0]], "symbols": "N Sc Al N N Al Sc N N Sc Al N N Al Sc N N Sc Al N N Al Sc N N Sc Al N N Al Sc N N Sc Al N N Al Sc N N Sc Al N N Al Sc N N Sc Al N N Al Sc N N Sc Al N N Al Sc N N Sc Al N N Al Sc N N Sc Al N N Al Sc N N Sc Al N N Al Sc N N Sc Al N N Al Sc N N Sc Al N N Al Sc N N Sc Al N N Al Sc N Ge Ge Ge Ge Ge Ge Ge Ge Ge Ge Ge Ge Ge Ge Ge Ge Ge Ge Ge Ge Ge Ge H H Ge Ge Ge Ge Ge Ge Ge Ge Ge Ge Ge Ge Ge Ge Ge Ge Ge Ge Ge Ge Ge Ge H H Ge Ge Ge Ge Ge Ge Ge Ge Ge Ge Ge Ge Ge Ge Ge Ge Ge Ge Ge Ge Ge Ge H H", "substrate_atoms": 112, "positions_from_the_learned_potential_A": [[-0.44, 4.73, 7.22], [-2.42, 4.68, 7.06], [-2.27, 1.22, 7.54], [-0.53, 1.12, 7.18], [-3.0, 6.41, 7.99], [-4.9, 6.36, 8.02], [-0.01, 2.88, 8.05], [-2.77, 2.9, 8.15], [-0.33, 6.38, 9.99], [-2.48, 6.29, 10.02], [-2.37, 2.87, 10.07], [-0.5, 2.75, 10.08], [-2.96, 1.3, 10.88], [-4.86, 1.21, 10.95], [-0.01, 4.52, 10.99], [-2.78, 4.48, 11.04], [-0.31, 1.23, 12.85], [-2.47, 1.18, 12.88], [-2.38, 4.5, 12.92], [-0.5, 4.39, 12.98], [-2.96, 2.95, 13.79], [-4.84, 2.85, 13.85], [-0.0, 6.16, 13.89], [-2.77, 6.12, 13.92], [-0.31, 2.85, 15.75], [-2.47, 2.81, 15.77], [-2.38, 6.12, 15.82], [-0.5, 6.02, 15.88], [-2.96, 4.58, 16.69], [-4.84, 4.47, 16.75], [-0.0, 1.0, 16.79], [-2.77, 0.96, 16.81], [-0.31, 4.48, 18.65], [-2.47, 4.44, 18.67], [-2.38, 0.96, 18.72], [-0.5, 0.86, 18.77], [-2.96, 6.2, 19.58], [-4.84, 6.1, 19.64], [-0.0, 2.63, 19.69], [-2.77, 2.59, 19.71], [-0.32, 6.13, 21.54], [-2.49, 6.07, 21.56], [-2.39, 2.6, 21.61], [-0.51, 2.54, 21.68], [-2.94, 1.05, 22.51], [-4.82, 0.95, 22.48], [-9.86, 4.32, 22.53], [-2.84, 4.21, 22.62], [-0.38, 0.99, 24.41], [-2.54, 0.91, 24.53], [-2.44, 4.3, 24.48], [-0.58, 4.32, 24.53], [-2.92, 2.74, 25.57], [-4.81, 2.53, 25.43], [-9.6, 6.04, 25.45], [-2.94, 5.85, 25.5], [-5.37, 4.73, 7.22], [-7.35, 4.68, 7.06], [-7.2, 1.22, 7.54], [-5.46, 1.12, 7.18], [-7.93, 6.41, 7.99], [-9.83, 6.36, 8.02], [-4.94, 2.88, 8.05], [-7.7, 2.9, 8.15], [-5.26, 6.38, 9.99], [-7.41, 6.29, 10.02], [-7.3, 2.87, 10.07], [-5.43, 2.75, 10.08], [-7.9, 1.3, 10.88], [-9.79, 1.21, 10.95], [-4.94, 4.52, 10.99], [-7.71, 4.48, 11.04], [-5.24, 1.23, 12.85], [-7.4, 1.18, 12.88], [-7.31, 4.5, 12.92], [-5.43, 4.39, 12.98], [-7.9, 2.95, 13.79], [-9.78, 2.85, 13.85], [-4.94, 6.16, 13.89], [-7.71, 6.12, 13.92], [-5.24, 2.85, 15.75], [-7.4, 2.81, 15.77], [-7.31, 6.12, 15.82], [-5.43, 6.02, 15.88], [-7.9, 4.58, 16.69], [-9.78, 4.47, 16.75], [-4.94, 1.0, 16.79], [-7.71, 0.96, 16.81], [-5.24, 4.48, 18.65], [-7.4, 4.44, 18.67], [-7.31, 0.96, 18.72], [-5.43, 0.86, 18.77], [-7.9, 6.2, 19.58], [-9.78, 6.1, 19.64], [-4.94, 2.63, 19.69], [-7.71, 2.59, 19.71], [-5.24, 6.11, 21.55], [-7.4, 6.1, 21.59], [-7.32, 2.59, 21.57], [-5.43, 2.49, 21.65], [-7.92, 1.1, 22.5], [-9.8, 0.97, 22.5], [-4.97, 4.24, 22.57], [-7.71, 4.18, 22.56], [-5.16, 1.02, 24.36], [-7.34, 1.14, 24.47], [-7.33, 4.26, 24.45], [-5.46, 4.05, 24.6], [-8.12, 2.92, 25.54], [-0.04, 2.67, 25.12], [-5.18, 5.95, 25.4], [-7.62, 5.99, 24.99], [-9.2, 3.12, 47.71], [-8.34, 0.86, 47.71], [-9.19, 6.52, 45.72], [-1.78, 6.5, 45.72], [-9.19, 3.13, 43.71], [-8.35, 0.85, 43.71], [-9.19, 6.52, 41.69], [-8.36, 4.24, 41.69], [-9.19, 3.13, 39.68], [-8.36, 0.85, 39.68], [-9.19, 6.52, 37.66], [-1.78, 6.5, 37.66], [-9.19, 3.13, 35.65], [-8.36, 0.85, 35.65], [-9.19, 6.52, 33.63], [-8.36, 4.24, 33.63], [-9.2, 3.11, 31.58], [-8.34, 0.84, 31.66], [-9.18, 6.53, 29.67], [-1.76, 6.53, 29.41], [-8.78, 2.86, 27.42], [-8.29, 0.53, 27.61], [-8.69, 3.9, 48.94], [-8.85, 0.08, 48.94], [-2.62, 5.38, 47.71], [-1.76, 3.12, 47.71], [-2.61, 2.0, 45.72], [-5.07, 1.98, 45.72], [-2.61, 5.39, 43.71], [-1.78, 3.11, 43.71], [-2.61, 2.0, 41.69], [-1.78, 6.5, 41.69], [-2.61, 5.39, 39.68], [-1.78, 3.11, 39.68], [-2.61, 2.0, 37.66], [-5.07, 1.98, 37.66], [-2.61, 5.39, 35.65], [-1.78, 3.11, 35.65], [-2.61, 2.0, 33.63], [-1.78, 6.5, 33.63], [-2.57, 5.44, 31.52], [-1.79, 3.1, 31.54], [-2.6, 2.04, 29.44], [-5.05, 2.02, 29.65], [-2.8, 5.39, 27.38], [-1.89, 3.09, 27.23], [-2.11, 6.16, 48.94], [-2.28, 2.35, 48.94], [-5.91, 0.86, 47.71], [-5.05, 5.38, 47.71], [-5.9, 4.26, 45.72], [-8.36, 4.24, 45.72], [-5.9, 0.87, 43.71], [-5.07, 5.37, 43.71], [-5.9, 4.26, 41.69], [-5.07, 1.98, 41.69], [-5.9, 0.87, 39.68], [-5.07, 5.37, 39.68], [-5.9, 4.26, 37.66], [-8.36, 4.24, 37.66], [-5.9, 0.87, 35.65], [-5.07, 5.37, 35.65], [-5.9, 4.26, 33.63], [-5.07, 1.98, 33.63], [-5.88, 0.88, 31.63], [-5.02, 5.42, 31.71], [-5.94, 4.27, 29.82], [-8.37, 4.24, 29.55], [-5.84, 1.09, 27.59], [-5.21, 5.4, 27.9], [-5.4, 1.64, 48.94], [-5.56, 4.61, 48.94]], "relaxed_positions_A": [[-0.44, 4.73, 7.22], [-2.42, 4.68, 7.06], [-2.27, 1.22, 7.54], [-0.53, 1.12, 7.18], [-3.0, 6.41, 7.99], [-4.9, 6.36, 8.02], [-0.01, 2.88, 8.05], [-2.77, 2.9, 8.15], [-0.33, 6.38, 9.99], [-2.48, 6.29, 10.02], [-2.37, 2.87, 10.07], [-0.5, 2.75, 10.08], [-2.96, 1.3, 10.88], [-4.86, 1.21, 10.95], [-0.01, 4.52, 10.99], [-2.78, 4.48, 11.04], [-0.31, 1.23, 12.85], [-2.47, 1.18, 12.88], [-2.38, 4.5, 12.92], [-0.5, 4.39, 12.98], [-2.96, 2.95, 13.79], [-4.84, 2.85, 13.85], [-0.0, 6.16, 13.89], [-2.77, 6.12, 13.92], [-0.31, 2.85, 15.75], [-2.47, 2.81, 15.77], [-2.38, 6.12, 15.82], [-0.5, 6.02, 15.88], [-2.96, 4.58, 16.69], [-4.84, 4.47, 16.75], [-0.0, 1.0, 16.79], [-2.77, 0.96, 16.81], [-0.31, 4.48, 18.65], [-2.47, 4.44, 18.67], [-2.38, 0.96, 18.72], [-0.5, 0.86, 18.77], [-2.96, 6.2, 19.58], [-4.84, 6.1, 19.64], [-0.0, 2.63, 19.69], [-2.77, 2.59, 19.71], [-0.32, 6.13, 21.53], [-2.49, 6.06, 21.57], [-2.38, 2.59, 21.62], [-0.51, 2.53, 21.67], [-2.93, 1.04, 22.5], [-4.81, 0.94, 22.49], [-9.86, 4.31, 22.54], [-2.84, 4.2, 22.61], [-0.39, 0.97, 24.41], [-2.57, 0.89, 24.55], [-2.44, 4.28, 24.49], [-0.58, 4.3, 24.51], [-2.9, 2.72, 25.58], [-4.82, 2.5, 25.47], [-9.58, 6.02, 25.45], [-2.94, 5.84, 25.48], [-5.37, 4.73, 7.22], [-7.35, 4.68, 7.06], [-7.2, 1.22, 7.54], [-5.46, 1.12, 7.18], [-7.93, 6.41, 7.99], [-9.83, 6.36, 8.02], [-4.94, 2.88, 8.05], [-7.7, 2.9, 8.15], [-5.26, 6.38, 9.99], [-7.41, 6.29, 10.02], [-7.3, 2.87, 10.07], [-5.43, 2.75, 10.08], [-7.9, 1.3, 10.88], [-9.79, 1.21, 10.95], [-4.94, 4.52, 10.99], [-7.71, 4.48, 11.04], [-5.24, 1.23, 12.85], [-7.4, 1.18, 12.88], [-7.31, 4.5, 12.92], [-5.43, 4.39, 12.98], [-7.9, 2.95, 13.79], [-9.78, 2.85, 13.85], [-4.94, 6.16, 13.89], [-7.71, 6.12, 13.92], [-5.24, 2.85, 15.75], [-7.4, 2.81, 15.77], [-7.31, 6.12, 15.82], [-5.43, 6.02, 15.88], [-7.9, 4.58, 16.69], [-9.78, 4.47, 16.75], [-4.94, 1.0, 16.79], [-7.71, 0.96, 16.81], [-5.24, 4.48, 18.65], [-7.4, 4.44, 18.67], [-7.31, 0.96, 18.72], [-5.43, 0.86, 18.77], [-7.9, 6.2, 19.58], [-9.78, 6.1, 19.64], [-4.94, 2.63, 19.69], [-7.71, 2.59, 19.71], [-5.25, 6.1, 21.54], [-7.41, 6.1, 21.63], [-7.31, 2.58, 21.57], [-5.42, 2.48, 21.64], [-7.92, 1.11, 22.5], [-9.79, 0.96, 22.52], [-4.98, 4.23, 22.58], [-7.71, 4.16, 22.54], [-5.16, 1.0, 24.34], [-7.34, 1.13, 24.5], [-7.33, 4.24, 24.43], [-5.46, 4.01, 24.58], [-8.15, 2.94, 25.54], [-0.06, 2.65, 25.12], [-5.18, 5.91, 25.39], [-7.62, 5.98, 24.9], [-9.2, 3.14, 47.68], [-8.34, 0.88, 47.68], [-9.19, 6.54, 45.69], [-1.78, 6.52, 45.69], [-9.19, 3.15, 43.67], [-8.35, 0.87, 43.67], [-9.19, 6.54, 41.66], [-8.35, 4.26, 41.66], [-9.19, 3.15, 39.65], [-8.35, 0.87, 39.64], [-9.19, 6.54, 37.63], [-1.78, 6.52, 37.63], [-9.19, 3.15, 35.61], [-8.35, 0.87, 35.61], [-9.19, 6.54, 33.6], [-8.35, 4.26, 33.6], [-9.21, 3.11, 31.57], [-8.33, 0.86, 31.64], [-9.18, 6.54, 29.67], [-1.76, 6.54, 29.4], [-8.76, 2.88, 27.42], [-8.31, 0.55, 27.6], [-8.69, 3.91, 48.91], [-8.85, 0.1, 48.91], [-2.62, 5.4, 47.68], [-1.76, 3.14, 47.68], [-2.61, 2.02, 45.69], [-5.06, 1.99, 45.69], [-2.61, 5.41, 43.67], [-1.77, 3.13, 43.67], [-2.61, 2.02, 41.66], [-1.78, 6.52, 41.66], [-2.61, 5.41, 39.65], [-1.78, 3.13, 39.64], [-2.61, 2.02, 37.63], [-5.07, 2.0, 37.63], [-2.61, 5.41, 35.61], [-1.78, 3.13, 35.61], [-2.61, 2.02, 33.6], [-1.78, 6.52, 33.6], [-2.58, 5.43, 31.5], [-1.79, 3.12, 31.52], [-2.6, 2.04, 29.44], [-5.06, 2.03, 29.62], [-2.84, 5.39, 27.4], [-1.89, 3.13, 27.25], [-2.11, 6.17, 48.91], [-2.27, 2.36, 48.91], [-5.91, 0.88, 47.68], [-5.05, 5.4, 47.68], [-5.9, 4.28, 45.69], [-8.35, 4.25, 45.69], [-5.9, 0.89, 43.67], [-5.06, 5.39, 43.67], [-5.9, 4.28, 41.66], [-5.07, 2.0, 41.66], [-5.9, 0.89, 39.65], [-5.07, 5.39, 39.64], [-5.9, 4.28, 37.63], [-8.35, 4.26, 37.63], [-5.9, 0.89, 35.61], [-5.07, 5.39, 35.61], [-5.9, 4.28, 33.6], [-5.07, 2.0, 33.6], [-5.88, 0.89, 31.61], [-5.02, 5.44, 31.69], [-5.94, 4.27, 29.82], [-8.37, 4.26, 29.56], [-5.84, 1.08, 27.56], [-5.26, 5.38, 27.86], [-5.4, 1.65, 48.91], [-5.56, 4.62, 48.91]], "largest_force_eV_per_A": 0.044}, "notes_on_the_results": {"warnings": ["Alone, the slab of Ge has states deep in its gap, as a face that isn't fully reconstructed does. Its bare levels, the dipole and the work may therefore be far from a real surface's, and so may the line-up where the crystals hardly bond."]}, "run_times": ["structure search with the learned potential PET-MAD and D3 (184 atoms): 278 s on 16 vCPUs (AMD EPYC).", "r²SCAN+rVV10 potentials and edges of a bulk crystal in our DFT code, 2 runs (2 to 8 atoms): 3 to 4 s each on 16 vCPUs (AMD EPYC).", "HSE06 band edges of a bulk crystal in our DFT code, 2 runs (2 to 8 atoms): 4 to 5 s each on 16 vCPUs (AMD EPYC).", "r²SCAN+rVV10 relaxation of a slab in our DFT code, 3 runs (72 to 184 atoms): 79 to 870 s each on 16 vCPUs (AMD EPYC, Intel Xeon).", "r²SCAN+rVV10 single point of a slab in our DFT code, 3 runs (72 to 184 atoms): 39 to 204 s each on 16 vCPUs (AMD EPYC)."]}